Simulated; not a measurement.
{"material": "I-4 Ni₃P(100) on Cm B₄C(010)", "family": "metals on semiconductors and insulators", "design": {"substrate": "B4C", "film": "Ni3P", "fit": 1}, "method": "One abrupt interface between two stoichiometric slabs in vacuum, at 0 K, with the film strained to the substrate. Indices are on the axes of each space group's standard setting. Each crystal was relaxed beforehand in r²SCAN+rVV10 in VASP. The learned potential PET-MAD ranked its faces and endings, and with D3 chose the arrangement, and but for magnetic metals and some other magnets set the film's thinning and inner displacements and each slab's far face, which DFT holds as they are. r²SCAN+rVV10 in our DFT code (PAW, 480 eV, dipole correction) relaxed up to 6 Å on each side of the interface, and the same atoms of each slab alone, for up to three pairs of endings. The values are those of the pair with the highest work of separation less the cost of its two cuts, which is the potential's less what the bare slabs gain in DFT. Band edges are those of the unstrained bulk crystals in HSE06, plus any spin–orbit shift from r²SCAN in VASP, lined up by the atoms' potentials in each slab's middle, and followed to the interface along any field there.", "check_against_measurements": {"summary": "The barriers were compared with published measurements on 249 pairs, whatever face was measured and with a pair's two barriers related by its measured gap, and were 0.45 eV off for electrons and 0.53 for holes (root mean square), with the largest misses on wide gaps. Their differences between two substrates under one metal beat predicting none, though for electrons only narrowly without the gaps of over 5 eV, but those between two metals on one substrate didn't: they were 0.44 eV off against 0.38, though 70% of those measured at 0.2 eV or more had the right sign. The works were compared with those of 62 pairs, mostly from liquid drops on ceramics or glass and then raised by 28% (the median by which the solid metals' calculated surface energies exceed their liquids' measured surface tensions), and were 0.76 J/m² too high on average, most of all on nitrides, SiC and diamond, and their differences were worse than predicting none (1.04 against 0.54 J/m²). The dipole is unchecked. Where two metals' barriers were calculated to differ by 0.65 eV or more, the measured difference was typically a third of that, so a ranking of metals is the calculation's, and may not hold in real contacts. The 25 electron barriers that were calculated at 0.6 eV or less, with 1.5 eV or more for holes, were 0.5 eV too low on average. About a fifth of the library was added after this comparison: most of its magnets, ordered alloys and semimetals, every crystal of over 24 atoms, and those with Pr, Nd or a noble gas. Eleven electron barriers with those metals, seven of them Cr's, were then 0.77 eV off, or 0.43 without Cr on BN, which was 2.2 eV too low. Three more were stopped unfinished.", "properties": {"electron barrier": {"bar": "missed, with an error in a change of substrate of 0.63 eV, against a bar of 0.40 and 1.31 for predicting no change", "least_change_taken_as_resolved": "0.65 eV"}, "hole barrier": {"bar": "missed, with an error in a change of substrate of 0.80 eV, against a bar of 0.40 and 1.71 for predicting no change", "least_change_taken_as_resolved": "0.8 eV"}}, "failed": {"a barrier's change between two metals on one substrate": "an error of 0.44 eV, against a bar of 0.40 and 0.38 for predicting no change", "work of separation": "an error in a change of 1.04 J/m², against a bar of 0.45 and 0.54 for predicting no change"}}, "known_limit": "Against measurements of liquid metals on crystals with a gap, this method's works of separation did worse than predicting no change. They are those of ideal, clean faces, and can be many times the measured ones, above all on diamond, SiC and nitrides.", "warnings": ["B₄C is a small ordered cell, which stands for a crystal whose mixed atoms are usually disordered. Its gap and band edges may differ from a random one's by a few tenths of an eV.", "Real boron carbide's gap is much narrower than any ordered cell's.", "Nothing tests how far the two crystals would react in time, or whether this interface could be grown. Other faces, endings or oxygen contents can give very different values."], "caution": "Some of these results are doubtful; see the notes after them.", "substrate": {"formula": "B4C", "space_group": "Cm", "lattice_lengths_A": [8.747, 5.592, 5.041], "face": "(010)", "cells_in_the_ending": 1, "outer_planes_before_relaxing": "B₂, B₂ at 0.5 Å, B₄C₃ at 1.4 Å, B₂ at 2.3 Å", "on_the_relaxed_bare_face": "each element's outermost atom lies at a depth of 0.0 Å for B and 1.3 Å for C", "hse06_gap_eV": 3.78, "r2scan_rvv10_gap_without_spin_orbit_coupling_eV": 3.19, "spin_orbit_coupling_included": false, "bare_ionisation_energy_eV": 6.06, "bare_electron_affinity_eV": 2.27}, "film": {"formula": "Ni3P", "space_group": "I-4", "lattice_lengths_A": [8.844, 8.844, 4.317], "face": "(100)", "cells_in_the_ending": 1, "outer_planes_before_relaxing": "Ni₂, NiP at 0.7 Å, NiP at 1.3 Å, Ni₂ at 1.9 Å (the cut goes through a plane of Ni₃, and leaves it partly filled, with Ni₂)", "on_the_relaxed_bare_face": "each element's outermost atom lies at a depth of 0.0 Å for Ni and 0.3 Å for P", "note": "The lattice lengths are the unstrained crystal's, and the bare levels the strained film's.", "bare_work_function_eV": 4.76}, "fit": "2 cells of Ni₃P(100) on 2 of B₄C(010), with [001] along [100], in 77.3 Å² and 276 atoms; the film is strained by +3.5% and −2.1% in the plane and −0.6% along its normal", "values": {"electron_barrier_eV": 2.39, "hole_barrier_eV": 1.39, "work_of_separation_J_per_m2": 3.74, "shortest_distance_across_A": 1.91, "interface_dipole_eV": 0.1}, "standard_errors": {"work_of_separation_J_per_m2": 0.06, "electron_barrier_eV": 0.04, "hole_barrier_eV": 0.04, "interface_dipole_eV": 0.05, "shortest_distance_across_A": 0.03}, "definitions": {"electron_barrier_eV": "The substrate's conduction edge less the Fermi level.", "hole_barrier_eV": "The Fermi level less the substrate's valence edge.", "work_of_separation_J_per_m2": "The energy to part the interface into two relaxed slabs, with the film still strained.", "shortest_distance_across_A": "The shortest distance between an atom of the substrate and one of the film.", "interface_dipole_eV": "How far joining raises the film's levels against the substrate's, from where a common vacuum level puts them.", "standard_errors": "Rough allowances for tied endings, a field in a slab, charge in r²SCAN's bands or a semimetal's gap on the k-mesh. They aren't statistical, and leave out the method's own error."}, "search": ["the learned potential PET-MAD, with D3's dispersion, relaxed 96 placings of 6 pairs of endings, and has a work of separation of 3.86 J/m² for this one", "B₄C ends, before relaxing and in one cell of its face, in B₂, B₂ at 0.5 Å, B₄C₃ at 1.4 Å, B₂ at 2.3 Å", "Ni₃P ends, before relaxing and in one cell of its face, in Ni₂, NiP at 0.7 Å, NiP at 1.3 Å, Ni₂ at 1.9 Å (the cut goes through a plane of Ni₃, and leaves it partly filled, with Ni₂)"], "other_endings": ["in the same DFT with Ni₃P ending in Ni, NiP at 0.4 Å, Ni at 0.7 Å, NiP at 1.3 Å (the cut goes through a plane of Ni₂, and leaves it partly filled, with Ni), which ranks 0.15 J/m² behind: electron barrier 2.32 eV, hole barrier 1.47 eV, dipole +0.19 eV and work of separation 3.61 J/m², with a bare work function of 4.78 eV for Ni₃P and Ni–B nearest across (its joined cell's furthest atom, of Ni, moved 1.03 Å; less sure, for states deep in a bare slab's gap)", "in the same DFT with Ni₃P ending in NiP, Ni at 0.4 Å, Ni₂ at 0.8 Å, Ni at 1.2 Å, which ranks 0.32 J/m² behind: electron barrier 2.28 eV, hole barrier 1.51 eV, dipole +0.28 eV and work of separation 3.35 J/m², with a bare work function of 4.83 eV for Ni₃P and P–B nearest across (its joined cell's furthest atom, of Ni, moved 1.86 Å; less sure, for states deep in a bare slab's gap and a rearranged joined cell)", "another pair of endings ties with the first, in this ranking or in the potential's alone, so its values could have come first"], "bonding": "shortest distance across 1.91 Å (P–C, the film's atom first); contacts within 1.17 times their covalent radii and 0.7 Å of both atoms' shortest: P–C 1.3 per nm² at 1.91 Å, P–B 2.6 per nm² at 1.94–2.03 Å, Ni–B 22.0 per nm² at 1.95–2.40 Å, Ni–C 2.6 per nm² at 2.01–2.04 Å", "structure": {"cell_A": [[-4.211, 7.666, 0.0], [-5.872, -7.666, 0.0], [0.0, 0.0, 43.2]], "symbols": "B B B B B B B B C C C B B B B B B B B B B B B C C C B B B B B B B B B B B B C C C B B B B B B B B B B B B C C C B B B B B B B B B B B B C C C B B B B B B B B B B B B C C C B B B B B B B B B B B B C C C B B B B B B B B B B B B C C C B B B B B B B B B B B B C C C B B B B B B B B B B B B C C C B B B B B B B B B B B B C C C B B B B B B B B B B B B C C C B B B B Ni Ni P Ni Ni P Ni Ni Ni Ni P Ni Ni P Ni Ni Ni Ni P Ni Ni P Ni Ni Ni Ni P Ni Ni P Ni Ni Ni Ni P Ni Ni P Ni Ni Ni Ni P Ni Ni P Ni Ni Ni Ni P Ni Ni P Ni Ni Ni Ni P Ni Ni P Ni Ni Ni Ni P Ni Ni P Ni Ni Ni Ni P Ni Ni P Ni Ni Ni Ni P Ni Ni P Ni Ni Ni Ni P Ni Ni P Ni Ni", "substrate_atoms": 180, "positions_from_the_learned_potential_A": [[-7.91, -2.79, 6.82], [-6.5, -1.96, 6.82], [-6.5, -3.5, 7.35], [-7.9, -1.26, 7.36], [-2.15, 3.76, 8.13], [-5.41, -2.39, 8.14], [-6.35, -0.84, 8.11], [-1.74, 1.48, 7.88], [-2.98, 5.3, 8.16], [-0.73, 0.56, 8.24], [-2.77, 2.39, 8.23], [-7.94, -1.08, 9.07], [-6.45, -3.66, 9.07], [-5.83, -6.65, 9.49], [-3.51, 1.91, 9.49], [-6.44, -1.91, 9.56], [-7.95, -2.82, 9.58], [-3.52, 0.2, 10.04], [-5.84, -4.94, 10.04], [-5.05, 0.01, 10.93], [-2.5, 1.41, 10.94], [-3.47, 2.93, 10.93], [-3.87, 5.32, 10.98], [-0.86, 1.5, 10.94], [-2.79, 4.38, 10.94], [-5.77, -1.41, 10.93], [-5.84, -4.93, 11.83], [-3.51, 0.19, 11.84], [-7.94, -2.82, 12.29], [-6.44, -1.91, 12.31], [-3.51, 1.92, 12.36], [-5.83, -6.65, 12.37], [-6.45, -3.64, 12.82], [-7.95, -1.1, 12.83], [-2.11, 3.83, 13.73], [-5.44, -2.41, 13.73], [-6.41, -0.89, 13.73], [-1.78, 1.49, 13.73], [-2.96, 5.34, 13.73], [-0.69, 0.56, 13.73], [-2.85, 2.44, 13.73], [-7.95, -1.1, 14.63], [-6.45, -3.64, 14.64], [-5.83, -6.65, 15.09], [-3.51, 1.92, 15.1], [-6.44, -1.91, 15.15], [-7.94, -2.82, 15.16], [-3.51, 0.19, 15.62], [-5.84, -4.93, 15.62], [-5.04, -0.0, 16.52], [-2.51, 1.42, 16.52], [-3.47, 2.94, 16.52], [-3.89, 5.32, 16.52], [-0.86, 1.51, 16.52], [-2.8, 4.39, 16.52], [-5.78, -1.4, 16.52], [-5.84, -4.93, 17.42], [-3.51, 0.19, 17.43], [-7.94, -2.82, 17.88], [-6.44, -1.91, 17.9], [-3.51, 1.92, 17.95], [-5.83, -6.65, 17.96], [-6.45, -3.64, 18.41], [-7.95, -1.1, 18.42], [-2.12, 3.83, 19.32], [-5.44, -2.41, 19.34], [-6.41, -0.91, 19.32], [-1.76, 1.47, 19.27], [-2.97, 5.31, 19.32], [-0.68, 0.54, 19.29], [-2.83, 2.42, 19.32], [-7.95, -1.12, 20.19], [-6.45, -3.63, 20.2], [-5.83, -6.64, 20.62], [-3.52, 1.88, 20.65], [-6.48, -1.91, 20.76], [-7.93, -2.83, 20.75], [-3.56, 0.15, 21.17], [-5.84, -4.9, 21.15], [-5.16, -0.03, 22.08], [-2.5, 1.33, 22.07], [-3.43, 2.89, 22.08], [-3.67, 5.31, 22.41], [-0.86, 1.43, 22.02], [-2.66, 4.29, 22.14], [-5.95, -1.39, 22.16], [-5.91, -4.96, 22.88], [-3.6, 0.07, 22.96], [-3.49, 1.82, 23.5], [-5.85, -6.67, 23.44], [-2.87, -2.79, 6.82], [-5.67, 5.7, 6.82], [-5.67, 4.17, 7.35], [-2.86, -1.26, 7.36], [-7.19, 3.76, 8.13], [-4.58, 5.27, 8.14], [-1.31, -0.84, 8.11], [-6.78, 1.48, 7.88], [-3.81, -2.36, 8.16], [-5.77, 0.56, 8.24], [-7.81, 2.39, 8.23], [-2.9, -1.08, 9.07], [-5.62, 4.01, 9.07], [-5.0, 1.02, 9.49], [-8.55, 1.91, 9.49], [-5.61, 5.76, 9.56], [-2.91, -2.82, 9.58], [-8.56, 0.2, 10.04], [-5.0, 2.72, 10.04], [-5.88, -7.66, 10.93], [-7.54, 1.41, 10.94], [-4.3, -4.74, 10.93], [-4.7, -2.35, 10.98], [-5.9, 1.5, 10.94], [-3.62, -3.28, 10.94], [-4.94, 6.26, 10.93], [-5.01, 2.73, 11.83], [-8.55, 0.19, 11.84], [-2.9, -2.82, 12.29], [-5.61, 5.76, 12.31], [-8.55, 1.92, 12.36], [-5.0, 1.02, 12.37], [-5.62, 4.02, 12.82], [-2.91, -1.1, 12.83], [-7.15, 3.83, 13.73], [-4.61, 5.25, 13.73], [-1.37, -0.89, 13.73], [-6.82, 1.49, 13.73], [-3.79, -2.33, 13.73], [-5.73, 0.56, 13.73], [-7.89, 2.44, 13.73], [-2.91, -1.1, 14.63], [-5.62, 4.02, 14.64], [-5.0, 1.02, 15.09], [-8.55, 1.92, 15.1], [-5.61, 5.76, 15.15], [-2.9, -2.82, 15.16], [-8.55, 0.19, 15.62], [-5.01, 2.73, 15.62], [-4.21, 7.66, 16.52], [-7.55, 1.42, 16.52], [-4.3, -4.73, 16.52], [-4.72, -2.35, 16.52], [-5.9, 1.51, 16.52], [-3.63, -3.28, 16.52], [-4.95, 6.27, 16.52], [-5.01, 2.73, 17.42], [-8.55, 0.19, 17.43], [-2.9, -2.82, 17.88], [-5.61, 5.76, 17.9], [-8.55, 1.92, 17.95], [-5.0, 1.02, 17.96], [-5.62, 4.02, 18.41], [-2.91, -1.1, 18.42], [-2.94, -3.81, 19.33], [-4.61, 5.24, 19.34], [-1.36, -0.91, 19.34], [-6.82, 1.48, 19.26], [-3.79, -2.33, 19.33], [-5.74, 0.55, 19.3], [-7.87, 2.45, 19.3], [-2.9, -1.11, 20.21], [-5.63, 4.03, 20.24], [-5.04, 1.0, 20.64], [-8.55, 1.96, 20.65], [-5.59, 5.74, 20.79], [-2.91, -2.79, 20.8], [-8.53, 0.21, 21.14], [-5.0, 2.73, 21.18], [-10.03, -0.02, 22.02], [-7.55, 1.48, 22.05], [-4.31, -4.64, 22.09], [-4.74, -2.2, 22.52], [-5.93, 1.51, 22.04], [-3.75, -3.17, 22.08], [-4.81, 6.22, 22.11], [-5.01, 2.61, 22.94], [-8.51, 0.25, 22.94], [-8.54, 1.95, 23.44], [-5.05, 0.98, 23.47], [-4.95, 4.75, 36.38], [-4.39, 7.31, 36.17], [-2.81, -2.63, 36.31], [-6.5, 2.73, 36.03], [-8.75, 1.61, 35.5], [-6.15, -4.47, 35.55], [-4.17, 2.81, 35.0], [-1.33, 1.49, 34.75], [-4.33, -3.4, 34.9], [-6.07, 4.26, 34.22], [-7.37, 2.42, 33.99], [-9.71, -0.03, 33.82], [-5.3, -5.11, 33.34], [-5.11, 5.92, 33.3], [-3.38, -1.8, 32.91], [-3.99, 4.02, 32.63], [-5.66, -2.92, 32.41], [-7.34, 3.57, 32.09], [-5.7, -6.66, 31.86], [-1.45, 2.56, 31.71], [-5.76, 5.44, 31.18], [-5.36, 3.21, 31.02], [-4.94, -4.9, 30.74], [-4.42, -2.36, 30.45], [-1.37, 0.49, 30.26], [-6.81, -3.47, 29.96], [-2.3, 2.44, 29.56], [-6.87, 3.81, 29.52], [-4.56, 2.51, 29.0], [-8.07, 2.09, 28.93], [-6.18, -5.6, 28.62], [-4.76, -3.54, 28.31], [-4.85, 4.77, 27.98], [-0.23, -0.26, 27.72], [-2.78, -2.74, 27.4], [-6.52, 2.68, 27.26], [-8.73, 1.59, 26.78], [-6.19, -4.33, 26.84], [-3.94, 2.79, 26.53], [-1.48, 1.51, 26.43], [-4.38, -3.36, 25.87], [-6.0, 4.47, 25.49], [-7.61, 2.5, 25.06], [-4.11, 7.42, 25.09], [-5.82, -5.19, 24.87], [-5.38, 5.98, 23.97], [-3.38, -1.77, 24.0], [-4.03, 4.06, 24.05], [-2.84, 0.91, 36.38], [-2.28, 3.47, 36.17], [-4.91, 1.2, 36.31], [-4.4, -1.1, 36.03], [-6.65, -2.22, 35.5], [-8.26, -0.63, 35.55], [-2.07, -1.02, 35.0], [-3.44, 5.32, 34.75], [-6.44, 0.43, 34.9], [-3.97, 0.42, 34.22], [-5.26, -1.41, 33.99], [-7.61, -3.86, 33.82], [-7.41, -1.27, 33.34], [-3.0, 2.08, 33.3], [-5.48, 2.03, 32.91], [-1.88, 0.19, 32.63], [-7.76, 0.91, 32.41], [-5.23, -0.26, 32.09], [-7.8, -2.83, 31.86], [-3.55, 6.4, 31.71], [-3.65, 1.61, 31.18], [-3.25, -0.62, 31.02], [-7.04, -1.07, 30.74], [-6.53, 1.48, 30.45], [-3.48, 4.32, 30.26], [-8.92, 0.37, 29.96], [-4.4, 6.27, 29.56], [-4.77, -0.02, 29.52], [-2.42, -1.34, 29.0], [-6.03, -1.72, 28.91], [-8.33, -1.72, 28.53], [-6.9, 0.31, 28.22], [-2.88, 0.86, 28.12], [-2.24, 3.68, 27.82], [-4.95, 1.03, 27.33], [-4.51, -1.2, 27.32], [-6.7, -2.18, 26.62], [-8.41, -0.63, 26.6], [-2.15, -0.91, 26.35], [-3.35, 5.15, 26.05], [-6.62, 0.28, 25.76], [-4.18, 0.29, 25.33], [-5.38, -1.53, 25.0], [-7.21, -3.55, 23.66], [-7.23, -1.2, 23.72], [-2.43, 2.72, 24.94], [-5.53, 2.27, 24.86], [-2.03, 0.49, 24.26]], "relaxed_positions_A": [[-7.91, -2.79, 6.82], [-6.5, -1.96, 6.82], [-6.5, -3.5, 7.35], [-7.9, -1.26, 7.36], [-2.15, 3.76, 8.13], [-5.41, -2.39, 8.14], [-6.35, -0.84, 8.11], [-1.74, 1.48, 7.88], [-2.98, 5.3, 8.16], [-0.73, 0.56, 8.24], [-2.77, 2.39, 8.23], [-7.94, -1.08, 9.07], [-6.45, -3.66, 9.07], [-5.83, -6.65, 9.49], [-3.51, 1.91, 9.49], [-6.44, -1.91, 9.56], [-7.95, -2.82, 9.58], [-3.52, 0.2, 10.04], [-5.84, -4.94, 10.04], [-5.05, 0.01, 10.93], [-2.5, 1.41, 10.94], [-3.47, 2.93, 10.93], [-3.87, 5.32, 10.98], [-0.86, 1.5, 10.94], [-2.79, 4.38, 10.94], [-5.77, -1.41, 10.93], [-5.84, -4.93, 11.83], [-3.51, 0.19, 11.84], [-7.94, -2.82, 12.29], [-6.44, -1.91, 12.31], [-3.51, 1.92, 12.36], [-5.83, -6.65, 12.37], [-6.45, -3.64, 12.82], [-7.95, -1.1, 12.83], [-2.11, 3.83, 13.73], [-5.44, -2.41, 13.73], [-6.41, -0.89, 13.73], [-1.78, 1.49, 13.73], [-2.96, 5.34, 13.73], [-0.69, 0.56, 13.73], [-2.85, 2.44, 13.73], [-7.95, -1.1, 14.63], [-6.45, -3.64, 14.64], [-5.83, -6.65, 15.09], [-3.51, 1.92, 15.1], [-6.44, -1.91, 15.15], [-7.94, -2.82, 15.16], [-3.51, 0.19, 15.62], [-5.84, -4.93, 15.62], [-5.04, -0.0, 16.52], [-2.51, 1.42, 16.52], [-3.47, 2.94, 16.52], [-3.89, 5.32, 16.52], [-0.86, 1.51, 16.52], [-2.8, 4.39, 16.52], [-5.78, -1.4, 16.52], [-5.84, -4.93, 17.42], [-3.51, 0.19, 17.43], [-7.94, -2.82, 17.88], [-6.44, -1.91, 17.9], [-3.51, 1.92, 17.95], [-5.83, -6.65, 17.96], [-6.45, -3.64, 18.41], [-7.95, -1.1, 18.42], [-2.11, 3.83, 19.32], [-5.44, -2.4, 19.34], [-6.41, -0.9, 19.32], [-1.77, 1.48, 19.29], [-2.97, 5.34, 19.33], [-0.69, 0.55, 19.3], [-2.84, 2.42, 19.32], [-7.94, -1.11, 20.21], [-6.45, -3.63, 20.2], [-5.82, -6.65, 20.64], [-3.51, 1.88, 20.67], [-6.46, -1.9, 20.77], [-7.93, -2.83, 20.75], [-3.56, 0.14, 21.18], [-5.84, -4.91, 21.16], [-5.15, -0.04, 22.11], [-2.49, 1.33, 22.06], [-3.41, 2.9, 22.08], [-3.79, 5.2, 22.56], [-0.85, 1.43, 22.03], [-2.69, 4.32, 22.1], [-5.94, -1.39, 22.18], [-5.95, -4.94, 22.89], [-3.6, 0.08, 22.99], [-3.46, 1.84, 23.49], [-5.85, -6.7, 23.48], [-2.87, -2.79, 6.82], [-5.67, 5.7, 6.82], [-5.67, 4.17, 7.35], [-2.86, -1.26, 7.36], [-7.19, 3.76, 8.13], [-4.58, 5.27, 8.14], [-1.31, -0.84, 8.11], [-6.78, 1.48, 7.88], [-3.81, -2.36, 8.16], [-5.77, 0.56, 8.24], [-7.81, 2.39, 8.23], [-2.9, -1.08, 9.07], [-5.62, 4.01, 9.07], [-5.0, 1.02, 9.49], [-8.55, 1.91, 9.49], [-5.61, 5.76, 9.56], [-2.91, -2.82, 9.58], [-8.56, 0.2, 10.04], [-5.0, 2.72, 10.04], [-5.88, -7.66, 10.93], [-7.54, 1.41, 10.94], [-4.3, -4.74, 10.93], [-4.7, -2.35, 10.98], [-5.9, 1.5, 10.94], [-3.62, -3.28, 10.94], [-4.94, 6.26, 10.93], [-5.01, 2.73, 11.83], [-8.55, 0.19, 11.84], [-2.9, -2.82, 12.29], [-5.61, 5.76, 12.31], [-8.55, 1.92, 12.36], [-5.0, 1.02, 12.37], [-5.62, 4.02, 12.82], [-2.91, -1.1, 12.83], [-7.15, 3.83, 13.73], [-4.61, 5.25, 13.73], [-1.37, -0.89, 13.73], [-6.82, 1.49, 13.73], [-3.79, -2.33, 13.73], [-5.73, 0.56, 13.73], [-7.89, 2.44, 13.73], [-2.91, -1.1, 14.63], [-5.62, 4.02, 14.64], [-5.0, 1.02, 15.09], [-8.55, 1.92, 15.1], [-5.61, 5.76, 15.15], [-2.9, -2.82, 15.16], [-8.55, 0.19, 15.62], [-5.01, 2.73, 15.62], [-4.21, 7.66, 16.52], [-7.55, 1.42, 16.52], [-4.3, -4.73, 16.52], [-4.72, -2.35, 16.52], [-5.9, 1.51, 16.52], [-3.63, -3.28, 16.52], [-4.95, 6.27, 16.52], [-5.01, 2.73, 17.42], [-8.55, 0.19, 17.43], [-2.9, -2.82, 17.88], [-5.61, 5.76, 17.9], [-8.55, 1.92, 17.95], [-5.0, 1.02, 17.96], [-5.62, 4.02, 18.41], [-2.91, -1.1, 18.42], [-2.93, -3.82, 19.33], [-4.61, 5.25, 19.34], [-1.37, -0.9, 19.33], [-6.83, 1.49, 19.29], [-3.79, -2.32, 19.33], [-5.75, 0.55, 19.3], [-7.88, 2.45, 19.31], [-2.9, -1.11, 20.22], [-5.62, 4.03, 20.24], [-5.03, 1.0, 20.66], [-8.54, 1.96, 20.67], [-5.59, 5.74, 20.79], [-2.92, -2.79, 20.81], [-8.53, 0.21, 21.17], [-5.0, 2.74, 21.2], [-10.01, -0.05, 22.05], [-7.55, 1.48, 22.08], [-4.33, -4.64, 22.1], [-4.73, -2.19, 22.56], [-5.91, 1.53, 22.06], [-3.77, -3.17, 22.07], [-4.84, 6.21, 22.13], [-4.96, 2.65, 22.97], [-8.51, 0.25, 22.98], [-8.56, 1.96, 23.47], [-5.03, 1.0, 23.49], [-4.94, 4.71, 36.44], [-4.38, 7.27, 36.23], [-2.8, -2.67, 36.37], [-6.5, 2.69, 36.09], [-8.75, 1.57, 35.56], [-6.15, -4.5, 35.6], [-4.17, 2.78, 35.06], [-1.33, 1.45, 34.8], [-4.33, -3.44, 34.96], [-6.07, 4.22, 34.28], [-7.36, 2.38, 34.05], [-9.71, -0.07, 33.88], [-5.3, -5.14, 33.4], [-5.11, 5.88, 33.35], [-3.37, -1.84, 32.97], [-3.98, 3.99, 32.69], [-5.65, -2.96, 32.47], [-7.33, 3.53, 32.15], [-5.69, -6.7, 31.92], [-1.44, 2.53, 31.77], [-5.76, 5.4, 31.24], [-5.35, 3.17, 31.08], [-4.93, -4.94, 30.8], [-4.42, -2.39, 30.51], [-1.37, 0.45, 30.32], [-6.81, -3.5, 30.02], [-2.29, 2.4, 29.61], [-6.87, 3.78, 29.58], [-4.56, 2.5, 29.04], [-8.07, 2.04, 28.97], [-6.18, -5.64, 28.66], [-4.76, -3.59, 28.36], [-4.82, 4.79, 27.89], [-0.24, -0.29, 27.76], [-2.79, -2.78, 27.46], [-6.55, 2.64, 27.32], [-8.76, 1.55, 26.79], [-6.23, -4.37, 26.88], [-4.0, 2.79, 26.57], [-1.51, 1.46, 26.45], [-4.49, -3.37, 25.93], [-6.25, 4.4, 25.48], [-7.67, 2.52, 25.11], [-4.13, 7.3, 25.13], [-5.9, -5.19, 24.88], [-5.45, 5.98, 23.92], [-3.41, -1.74, 24.05], [-4.25, 4.16, 24.22], [-2.84, 0.88, 36.44], [-2.28, 3.44, 36.23], [-4.91, 1.17, 36.37], [-4.39, -1.14, 36.09], [-6.64, -2.26, 35.56], [-8.25, -0.67, 35.6], [-2.06, -1.06, 35.06], [-3.43, 5.28, 34.8], [-6.43, 0.4, 34.96], [-3.96, 0.39, 34.28], [-5.26, -1.45, 34.05], [-7.6, -3.9, 33.88], [-7.4, -1.31, 33.4], [-3.0, 2.05, 33.35], [-5.48, 1.99, 32.97], [-1.88, 0.15, 32.69], [-7.76, 0.88, 32.47], [-5.22, -0.3, 32.15], [-7.8, -2.86, 31.92], [-3.55, 6.36, 31.77], [-3.65, 1.57, 31.24], [-3.25, -0.66, 31.08], [-7.04, -1.1, 30.8], [-6.52, 1.44, 30.51], [-3.47, 4.29, 30.32], [-8.91, 0.33, 30.02], [-4.4, 6.23, 29.61], [-4.76, -0.06, 29.58], [-2.39, -1.38, 29.05], [-6.02, -1.76, 28.98], [-8.34, -1.76, 28.57], [-6.89, 0.25, 28.26], [-2.88, 0.83, 28.16], [-2.25, 3.62, 27.89], [-4.96, 1.01, 27.41], [-4.45, -1.22, 27.41], [-6.63, -2.17, 26.77], [-8.43, -0.68, 26.65], [-2.14, -0.97, 26.35], [-3.0, 5.0, 25.96], [-6.65, 0.27, 25.8], [-4.17, 0.31, 25.43], [-5.37, -1.5, 25.07], [-7.31, -3.5, 23.66], [-7.18, -1.16, 23.78], [-2.47, 2.77, 25.01], [-5.59, 2.23, 24.9], [-2.01, 0.49, 24.26]], "largest_force_eV_per_A": 0.066}, "notes_on_the_results": {"warnings": ["Alone, the slab of B₄C has states deep in its gap, as a face that isn't fully reconstructed does. Its bare levels, the dipole and the work may therefore be far from a real surface's, and so may the line-up where the crystals hardly bond.", "The joined cell has rearranged, moving an atom of Ni in Ni₃P by 1.6 Å, and another search could end elsewhere."]}, "run_times": ["structure search with the learned potential PET-MAD and D3 (276 atoms): 1,614 s on 16 vCPUs (AMD EPYC).", "r²SCAN+rVV10 potentials and edges of a bulk crystal in our DFT code (15 atoms): 5 s on 16 vCPUs (AMD EPYC).", "HSE06 band edges of a bulk crystal in our DFT code (15 atoms): 6 s on 16 vCPUs (AMD EPYC).", "r²SCAN+rVV10 relaxation of a slab in our DFT code, 7 runs (96 to 276 atoms): 91 to 2,724 s each on 16 vCPUs (Intel Xeon).", "r²SCAN+rVV10 single point of a slab in our DFT code, 7 runs (96 to 276 atoms): 110 to 1,057 s each on 16 vCPUs (Intel Xeon)."]}